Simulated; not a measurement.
{"formula": "Fr3RbSe2", "space_group": "P-4m2", "property": "effective masses", "method": {"name": "r²SCAN+rVV10 without spin–orbit coupling or phonons, as the bare bands' conductivity masses, averaged over each edge's carriers at 300 K", "program": "The DFT code and BoltzTraP2 26.3.1", "known_error": "In our tests against HSE06 with spin–orbit coupling, r²SCAN's mean masses were 8% off for the electrons of 12 semiconductors and 13% off for the holes of nine, which were mostly too light."}, "notes": ["A carrier's mass is the harmonic mean over directions.", "The distance to the next band is the least at one k-point, among the states within 0.1 eV of the edge.", "Spin–orbit coupling on its heavy atoms can change the masses markedly.", "The remaining notes are on the crystal's structure and ground state.", "Nearly all the compounds of Fr from which the hull is built are copies of like elements' compounds, so a missing competing phase is likelier than usual.", "The gap in r²SCAN+rVV10 is typically 20 to 30% too narrow, by our tests."], "values": {"electron_mass_mₑ": 0.29, "electron_masses_by_direction_mₑ": {"in the ab plane": 0.29, "along c": 0.3}, "electron_density_of_states_mass_mₑ": 0.29, "effective_density_of_conduction_states_at_300_K_per_cm3": 3.9e+18, "conduction_bottom_at": "Γ", "distance_to_the_next_conduction_band_eV": 1.05, "hole_mass_mₑ": 2.2, "hole_masses_by_direction_mₑ": {"in the ab plane": 2.7, "along c": 1.6}, "hole_density_of_states_mass_mₑ": 2.1, "effective_density_of_valence_states_at_300_K_per_cm3": 7.8e+19, "valence_top_at": "M", "distance_to_the_next_valence_band_eV": 0.03}, "structure": {"cell": {"a": 5.935, "c": 8.386}, "sites": [["Fr", "1a", 0, 0, 0], ["Fr", "1b", 0.5, 0.5, 0], ["Fr", "1c", 0.5, 0.5, 0.5], ["Rb", "1d", 0, 0, 0.5], ["Se", "2g", 0, 0.5, 0.2583]], "relaxed_in": "r²SCAN+rVV10", "starting_structure": "a guess, made by putting other elements into another crystal's structure, with its cell estimated from like compounds, by learned potentials and a fit to DFT's volumes"}, "ground_state": {"method": "r²SCAN+rVV10", "program": "dft", "energy_above_hull_meV_per_atom": 30, "magnetic_order": "none"}, "run_times": {"this_property": ["r²SCAN+rVV10 single point with band energies, 3 runs (6 atoms, 36 k-points): from 29 s (bands at 17 k-points) to 72 s (bands at 81 k-points) on 4 vCPUs (Intel Xeon), summing to 2.4 min.", "r²SCAN+rVV10 single point with band energies, 3 runs (6 atoms, 36 k-points): from 28 s to 61 s (both of those: bands at 320 k-points) on 16 vCPUs, summing to 2.1 min.", "BoltzTraP2, band interpolation and Boltzmann transport (6 atoms, 5 bands, 288 irreducible k-points): 11 s on 4 vCPUs (AMD EPYC).", "Together these used 45 vCPU-minutes."]}}